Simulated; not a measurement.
{"property": "how strain changes a point defect's energies", "host": "polar orthorhombic HfO2", "formula": "HfO2", "defect": "an interstitial H paired with an interstitial O", "symbol": "H_i–O_i", "method": "Plane-wave PAW DFT, in a supercell of 144 sites with one k-point away from Γ, Gaussian smearing of 0.01 eV and no symmetry, at 0 K and without vibrations, dispersion or spin–orbit coupling. Each charge starts from its own lowest site, structure and spin, which a search of many sites, rebonded shapes and random moves had found in r²SCAN and HSE06, without strain and with an older build. HSE06 relaxed the atoms to 0.005 eV/Å without strain, and to 0.01 at each strain of the series. DD-r²SCAN and r²SCAN each moved the atoms again, without strain. Each method has its own lattice and elastic constants, and its cutoff's middle is 510 eV in HSE06, 570 eV in DD-r²SCAN and 570 eV in r²SCAN. DD-r²SCAN is a dielectric-dependent global hybrid on r²SCAN, whose 21.2% of exact exchange is the inverse of r²SCAN's optical permittivity. Each relaxed cell was searched for lower electronic states. A strained one starts from the unstrained structure and magnetic order, so another form may come lower under strain. Dipoles come from the stress less the perfect supercell's, averaged over the defect's own symmetry. Charged formation energies have Kumagai and Oba's correction, with r²SCAN's static permittivity and its slope in the strain. Their dipoles take the band edge's own slope, in place of the program's estimated offset.", "known_error": "Against measurements, and as a share of their mean size, HSE06 missed the volumes of 12 dopants in Si, Ge, GaAs and diamond by 20% on average, the pressure shifts of 16 levels in Si, Ge, GaAs and InP by 19%, and the traceless dipoles of 6 defects in Si and diamond by 26%, with every clear sign right. Most of those levels' shifts are largely the band's own. No other host was checked, and so no oxide or nitride.", "definitions": "Strain and stress are positive in tension. The conventional cell's a lies along x and its b in the plane of x and y, and tensors are listed as xx, yy, zz, yz, xz and xy. The elastic dipole is minus the formation energy's slope in the strain, with the atoms' chemical potentials fixed. The relaxation volume is that energy's slope in the pressure, where 1 Å³ is 6.24 meV/GPa. It's the crystal's change of volume at a fixed number of sites. An atom's listed neighbours are only its nearest, and may leave out bonds that are over about a tenth longer. A charged defect's values depend on where its electrons go, and have the Fermi level tied to the valence band's top unless they name the conduction band. Where a strain splits either edge, dipoles and slopes take its mean, while the series takes the highest valence state and the lowest conduction one. Under biaxial strain the crystal is a film on the named plane with a free face, and under uniaxial stress a bar along the named direction with free sides, both by linear elasticity. The values hold only for the printed form and its copies under the host's symmetry. Any form on an unlike site or along an unlike bond wasn't strained, though it can lie close in energy and have slopes of the other sign.", "notes": ["By the search it can also take the charge +2, at which it wasn't strained."], "host_crystal": {"space_group": "Pca2_1", "a_b_c_Å": {"HSE06": [5.245, 5.034, 5.061], "DD-r²SCAN": [5.226, 5.017, 5.043], "r²SCAN": [5.246, 5.03, 5.059]}, "volume_per_atom_Å3": {"HSE06": 11.14, "DD-r²SCAN": 11.02, "r²SCAN": 11.12}, "bulk_modulus_GPa": {"HSE06": 222, "DD-r²SCAN": 235, "r²SCAN": 223}, "elastic_constants_in_HSE06_GPa": {"C11": 384, "C12": 146, "C13": 108, "C22": 425, "C23": 134, "C33": 416, "C44": 100, "C55": 93, "C66": 137}, "band_gap_eV": {"HSE06": 6.09, "DD-r²SCAN": 6.9, "r²SCAN": 4.94}, "gap_under_pressure_meV_per_GPa": {"HSE06": 8.8, "DD-r²SCAN": 11.3, "r²SCAN": 11.1}, "dipole_to_add_per_unit_charge_for_the_conduction_band_in_HSE06_eV": [-0.1, 2.9, 3.4, 0.0, 0.0, 0.0]}, "states": [{"charge": 1, "net_spin_μB": 0, "structure_in_HSE06": {"point_group_within_0.1_Å": "1", "in_words": "One H lies between the sites, with 1 O at 0.96 Å. One O has 1 O at 1.42 Å and 2 Hf at 2.10 to 2.16 Å, and lies 0.70 Å from a site of O, which in the perfect crystal has 3 neighbours at a mean 2.10 Å. One O has 1 O at 1.42 Å and 2 Hf at 2.08 to 2.11 Å, and lies 0.76 Å from a site of O, which in the perfect crystal has 3 neighbours at a mean 2.10 Å. The host's other largest moves are O by 0.31 Å.", "nearest_atoms_Å": ["O -0.76 0.48 -1.71", "O -0.65 0.04 -0.36", "H 1.39 -0.51 2.07", "O 0.69 0.00 1.65", "Hf -1.60 1.89 -0.31", "Hf -1.26 -0.98 -3.13", "Hf 1.18 -1.01 -0.42"]}, "Bader_charges_and_volumes_in_HSE06": "H +0.58 e and 1.5 Å³; O -0.72 e and 9.2 Å³; O -0.74 e and 9.5 Å³; the perfect host's Hf +2.78 e and 9.7 Å³; the perfect host's O -1.39 e and 11.9 Å³", "elastic_dipole_eV": {"HSE06": [10.5, 7.9, 16.9, 6.4, 0.5, -1.2], "DD-r²SCAN": [10.3, 7.5, 16.8, 6.7, 0.6, -1.4], "r²SCAN": [10.2, 7.8, 16.7, 6.5, 0.6, -1.2]}, "relaxation_volume_Å3": {"HSE06": 8.7, "DD-r²SCAN": 8.0, "r²SCAN": 8.5}, "relaxation_volume_with_the_Fermi_level_at_the_conduction_band_Å3": {"HSE06": 10.1, "DD-r²SCAN": 9.8, "r²SCAN": 10.2}, "slopes_of_the_formation_energy": {"meV_per_%_of_biaxial_strain": {"(0 0 1)": {"HSE06": -86, "DD-r²SCAN": -77, "r²SCAN": -79}}, "meV_per_%_of_strain_under_uniaxial_stress": {"[1 0 0]": {"HSE06": -54, "DD-r²SCAN": -50, "r²SCAN": -49}}}}, {"charge": -1, "net_spin_μB": 0, "structure_in_HSE06": {"point_group_within_0.1_Å": "1", "in_words": "One H lies between the sites, with 1 O at 0.98 Å. One O lies between the sites, with 3 Hf at 2.05 to 2.17 Å and 3 O at 2.34 to 2.42 Å. One O lies between the sites, with 1 H at 0.98 Å, 2 Hf at 2.13 to 2.20 Å, 4 O at 2.34 to 2.39 Å and 1 Hf at 2.36 Å. A site of O, which in the perfect crystal has 3 neighbours at a mean 2.10 Å, is empty, with 1 Hf at 2.00 Å and 2 Hf at 2.21 to 2.28 Å from its middle. The host's other largest moves are O by 0.45 Å, O by 0.37 Å and O by 0.32 Å.", "nearest_atoms_Å": ["O 0.02 -0.79 1.48", "O -0.15 0.38 -0.54", "H 0.31 0.81 -1.29", "O 1.36 0.18 -2.38", "Hf 0.75 1.11 1.25", "Hf -1.92 -1.44 1.23", "Hf 0.31 -1.40 3.54", "Hf 0.37 -1.48 -1.59", "Hf -2.18 1.21 -1.39", "O -1.41 -0.46 -2.35", "O -1.08 2.56 -0.27", "O 1.26 0.38 3.19", "O -1.61 -0.57 3.24"]}, "Bader_charges_and_volumes_in_HSE06": "H +0.60 e and 1.2 Å³; O -1.34 e and 10.7 Å³; O -1.33 e and 10.2 Å³", "elastic_dipole_eV": {"HSE06": [9.9, 11.9, 18.3, 2.8, -1.9, 2.3], "DD-r²SCAN": [10.0, 12.1, 18.8, 3.0, -2.3, 2.4], "r²SCAN": [10.0, 11.9, 18.6, 2.8, -2.1, 2.2]}, "relaxation_volume_Å3": {"HSE06": 9.7, "DD-r²SCAN": 9.4, "r²SCAN": 9.8}, "relaxation_volume_with_the_Fermi_level_at_the_conduction_band_Å3": {"HSE06": 8.3, "DD-r²SCAN": 7.6, "r²SCAN": 8.0}, "slopes_of_the_formation_energy": {"meV_per_%_of_biaxial_strain": {"(0 0 1)": {"HSE06": -112, "DD-r²SCAN": -109, "r²SCAN": -108}}, "meV_per_%_of_strain_under_uniaxial_stress": {"[1 0 0]": {"HSE06": -34, "DD-r²SCAN": -30, "r²SCAN": -32}}}}, {"charge": -3, "net_spin_μB": 0, "structure_in_HSE06": {"point_group_within_0.1_Å": "1", "in_words": "One H lies between the sites, with 2 Hf at 1.92 to 2.04 Å, 3 O at 2.10 to 2.22 Å and 1 Hf at 2.26 Å. One O has 2 Hf at 2.06 to 2.07 Å, 1 H at 2.22 Å and 1 Hf at 2.24 Å, and lies 0.69 Å from a site of O, which in the perfect crystal has 3 neighbours at a mean 2.10 Å. One O lies between the sites, with 3 Hf at 2.03 to 2.08 Å, 3 O at 2.30 to 2.40 Å and 1 H at 2.41 Å. In all, the count of empty sites is 0, and that of guests and atoms off their own sites 4. The host's other largest moves are O by 0.48 Å, O by 0.38 Å, Hf by 0.35 Å and O by 0.32 Å.", "nearest_atoms_Å": ["O 0.71 0.50 1.84", "H 0.74 -0.89 0.10", "O -1.09 0.68 0.00", "O -0.34 -0.29 -1.95", "Hf 0.90 0.98 -0.34", "Hf 1.35 -1.45 1.96", "Hf -1.23 1.20 2.00", "Hf -1.41 -1.32 -0.43", "O -0.24 -2.62 0.76", "O 2.17 -0.27 -1.47", "O -2.00 -0.70 1.68", "O 0.51 0.15 -4.13", "O -0.10 2.74 0.76"]}, "Bader_charges_and_volumes_in_HSE06": "H -0.56 e and 5.4 Å³; O -1.37 e and 10.8 Å³; O -1.32 e and 9.7 Å³", "elastic_dipole_eV": {"HSE06": [4.9, 19.6, 24.0, -3.0, -3.8, 2.0], "DD-r²SCAN": [5.4, 20.4, 25.0, -2.8, -3.9, 1.9], "r²SCAN": [5.6, 19.7, 24.5, -2.7, -3.9, 1.8]}, "relaxation_volume_Å3": {"HSE06": 11.3, "DD-r²SCAN": 11.4, "r²SCAN": 11.7}, "relaxation_volume_with_the_Fermi_level_at_the_conduction_band_Å3": {"HSE06": 7.1, "DD-r²SCAN": 6.0, "r²SCAN": 6.4}, "slopes_of_the_formation_energy": {"meV_per_%_of_biaxial_strain": {"(0 0 1)": {"HSE06": -105, "DD-r²SCAN": -108, "r²SCAN": -105}}, "meV_per_%_of_strain_under_uniaxial_stress": {"[1 0 0]": {"HSE06": 48, "DD-r²SCAN": 52, "r²SCAN": 46}}}}], "levels": [{"transition": "(+1/-1)", "above_the_valence_band_eV": {"HSE06": 1.99, "DD-r²SCAN": 2.33, "r²SCAN": 1.15}, "growth_of_its_distance_from_the_valence_band_meV_per_GPa": {"HSE06": 3, "DD-r²SCAN": 4, "r²SCAN": 4}, "growth_of_its_distance_from_the_conduction_band_meV_per_GPa": {"HSE06": 6, "DD-r²SCAN": 7, "r²SCAN": 7}}, {"transition": "(-1/-3)", "above_the_valence_band_eV": {"HSE06": 4.29, "DD-r²SCAN": 4.7, "r²SCAN": 3.45}, "growth_of_its_distance_from_the_valence_band_meV_per_GPa": {"HSE06": 5, "DD-r²SCAN": 6, "r²SCAN": 6}, "growth_of_its_distance_from_the_conduction_band_meV_per_GPa": {"HSE06": 4, "DD-r²SCAN": 5, "r²SCAN": 5}}], "agreement_of_the_methods": "Each of the defect's volumes and slopes has 3 methods. Of the 16 that aren't close to zero, they agree on every sign, and their range is a median 9% of the largest size. They agree on the order of the charges' volumes.", "series_in_HSE06": {"hydrostatic_pressure": {"volume_change_%": [-1.5, 0.0, 1.5], "pressure_GPa": [3.48, 0.0, -3.15], "band_gap_eV": [6.121, 6.085, 6.062], "charge_+1": {"change_in_formation_energy_meV": [176, 0, -182], "the_same_at_the_conduction_band_meV": [212, 0, -205], "mean_distance_from_H_to_its_1_nearest_O_Å": [0.964, 0.964, 0.964], "mean_distance_from_O_to_its_1_nearest_O_Å": [1.418, 1.419, 1.422]}, "charge_-1": {"change_in_formation_energy_meV": [198, 0, -198], "mean_distance_from_H_to_its_1_nearest_O_Å": [0.977, 0.976, 0.975], "mean_distance_from_O_to_its_3_nearest_Hf_Å": [2.086, 2.092, 2.098], "mean_distance_from_O_to_its_1_nearest_H_Å": [0.977, 0.976, 0.975]}, "charge_-3": {"change_in_formation_energy_meV": [231, 0, -221], "mean_distance_from_H_to_its_2_nearest_Hf_Å": [1.969, 1.979, 1.986], "mean_distance_from_O_to_its_3_nearest_Hf_Å": [2.09, 2.091, 2.093]}, "(+1/-1)_above_the_valence_band_eV": [2.0, 1.981], "(-1/-3)_above_the_valence_band_eV": [4.311, 4.294, 4.283]}, "biaxial_strain_on_(0 0 1)": {"strain_%": [-2.0, -1.0, 0.0, 1.0, 2.0], "stress_GPa": [-10.51, -5.04, 0.0, 4.52, 8.34], "volume_change_per_unit_strain": 1.42, "band_gap_eV": [6.093, 6.098, 6.085, 6.081, 6.102], "rise_of_the_valence_top_beyond_its_mean_slope_meV": [17, -2, 0, -3, -18], "charge_+1": {"change_in_formation_energy_meV": [187, 84, 0, -86, -176], "the_same_at_the_conduction_band_meV": [195, 96, 0, -90, -159], "mean_distance_from_H_to_its_1_nearest_O_Å": [0.964, 0.964, 0.964, 0.964, 0.964], "mean_distance_from_O_to_its_1_nearest_O_Å": [1.417, 1.418, 1.419, 1.421, 1.423]}, "charge_-1": {"change_in_formation_energy_meV": [140, 97, 0, -120, -245], "mean_distance_from_H_to_its_1_nearest_O_Å": [0.98, 0.978, 0.976, 0.974, 0.973], "mean_distance_from_O_to_its_3_nearest_Hf_Å": [2.081, 2.086, 2.092, 2.1, 2.11], "mean_distance_from_O_to_its_1_nearest_H_Å": [0.98, 0.978, 0.976, 0.974, 0.973]}, "charge_-3": {"change_in_formation_energy_meV": [74, 88, 0, -113, -272], "mean_distance_from_H_to_its_2_nearest_Hf_Å": [1.976, 1.979, 1.979, 1.976, 1.971], "mean_distance_from_O_to_its_3_nearest_Hf_Å": [2.088, 2.089, 2.091, 2.095, 2.1]}, "(-1/-3)_above_the_valence_band_eV": [4.261, 4.29, 4.294, 4.298, 4.281]}, "uniaxial_stress_along_[1 0 0]": {"strain_%": [-1.0, 0.0, 1.0], "stress_GPa": [-3.36, 0.0, 3.11], "volume_change_per_unit_strain": 0.54, "band_gap_eV": [6.071, 6.085, 6.102], "charge_+1": {"change_in_formation_energy_meV": [55, 0, -53], "the_same_at_the_conduction_band_meV": [40, 0, -36], "mean_distance_from_H_to_its_1_nearest_O_Å": [0.964, 0.964, 0.965], "mean_distance_from_O_to_its_1_nearest_O_Å": [1.419, 1.419, 1.42]}, "charge_-1": {"change_in_formation_energy_meV": [27, 0, -39], "mean_distance_from_H_to_its_1_nearest_O_Å": [0.979, 0.976, 0.974], "mean_distance_from_O_to_its_3_nearest_Hf_Å": [2.091, 2.092, 2.093], "mean_distance_from_O_to_its_1_nearest_H_Å": [0.979, 0.976, 0.974]}, "charge_-3": {"change_in_formation_energy_meV": [-61, 0, 42], "mean_distance_from_H_to_its_2_nearest_Hf_Å": [1.987, 1.979, 1.965], "mean_distance_from_O_to_its_3_nearest_Hf_Å": [2.091, 2.091, 2.091]}, "(-1/-3)_above_the_valence_band_eV": [4.25, 4.294, 4.335]}}, "run_times": ["HSE06 relaxation and search for lower states of the perfect supercell, in the DFT code (144 atoms): 43 s on one H200.", "HSE06 relaxation and search for lower states, in the DFT code (146 atoms): 47 s on one H200.", "HSE06 relaxations and searches for lower states under strain of the perfect supercell, in the DFT code, 3 runs (144 atoms): 71 to 142 s each on one H200.", "HSE06 relaxations and searches for lower states under strain, in the DFT code, 3 runs (146 atoms): 260 to 316 s each on one H200.", "HSE06 relaxation and search for lower states, in the DFT code, 2 runs (146 atoms): 41 to 42 s each on one H100.", "DD-r²SCAN relaxation and search for lower states of the perfect supercell, in the DFT code (144 atoms): 57 s on one H100.", "DD-r²SCAN relaxation and search for lower states, in the DFT code, 2 runs (146 atoms): 57 s each on one H200.", "DD-r²SCAN relaxation and search for lower states, in the DFT code (146 atoms): 71 s on one H100.", "r²SCAN relaxation and search for lower states of the perfect supercell, in the DFT code (144 atoms): 171 s on 16 vCPUs (AMD EPYC).", "r²SCAN relaxation and search for lower states, in the DFT code, 3 runs (146 atoms): 131 to 141 s each on 16 vCPUs (AMD EPYC)."]}